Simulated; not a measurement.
{"title": "Diffusion of I through IrAl, as an interstitial", "series": ["I in intermetallic compounds, between the sites", "Light impurities in IrAl, between the sites"], "method": "Plane-wave PAW DFT in VASP 6.6.1, in a neutral periodic cell of the ideal crystal, of fixed size, with no spin–orbit coupling. The supercells have no spin, though PBEsol tested the guest's main structures for a moment. The learned potentials PET-OMat-S 1.0 and PET-MAD-S 1.6 proposed structures and shaped the optimiser's steps, and give none of the values. r²SCAN relaxed them with quicker settings: a coarse 2×2×2 k-mesh, a smearing of 0.2 eV, a cutoff of 400 eV, and softer PAW datasets, some with fewer semicore shells. Those also gave the guest's force constants, by central differences with the host held still. Its final energies are single points at 500 eV, with the recommended or harder datasets, on a 5×5×5 mesh in the coarse mesh's density (Harris's energy), extrapolated from a smearing of 0.1 eV to none. For those each structure was given any symmetry that it had within 0.1 Å, and stretched to those datasets' lattice, which was relaxed at 800 eV. r²SCAN+rVV10, PBEsol and RPBE gave single points at those structures on the coarse mesh, stretched to each one's own lattice (for r²SCAN+rVV10 only to first order, by the pressure), and take r²SCAN's correction for the mesh and its force constants. Each relaxed its own gases and elements.", "search": "Between them the potentials found 17 forms and tried 101 paths. r²SCAN's runs on those that could matter numbered 29 for single points, 1 for relaxations and 3 for searches for saddles. Each new saddle that converged was followed down to its ends. Twenty random cases were searched again, harder and from another seed but with the same potentials. They gave no path that was over 0.02 eV (1%) lower. The guest may push out a host atom that stays near, but the crystal has no other defect. In a real film, grain boundaries are often much faster than the lattice.", "definitions": "A migration barrier is the highest saddle of the lowest path found on which the guest can travel without end in those directions, over its lowest form. Directions are on the conventional cell's three axes. The diffusivity is a lone interstitial's, from harmonic transition-state theory for each hop found, summed over the crystal's network of them. It counts only the guest's own vibrations, and leaves out the host's, tunnelling, recrossing, expansion, melting and changes of phase. The theory fails where a barrier is under a few kT, and an error of 0.1 eV is 0.75 decades at 400 °C. The activation energy and D₀ are those of the tangent to ln D against 1/kT. The permeability is the interstitials' steady flux times a film's thickness, with 1 bar of each named gas on one side and no guest on the other. It assumes a dilute solution, surfaces in equilibrium with the gases, and that no compound of the guest forms, so under a reactive gas it's only a coefficient, to be scaled down to the guest's real activity. A relaxation volume is the defect's swelling of the crystal at a fixed shape: the rise in the cell's pressure times its volume, over the bulk modulus for an even scaling of the perfect crystal. A free crystal's can differ much where the crystal is anisotropic or its atoms shift under pressure, and a small one even in sign. The strain energy is roughly what the even swelling would release, and hasn't been taken off.", "known_errors": "We found no sound measurement for this sort of guest and host, so these values are unchecked. In tests, a still finer mesh moved barriers by up to 0.04 eV (3%) in eight cases, harder datasets at 600 eV by up to 0.01 eV (1%) in six, and a self-consistent density by as much in five. The fine mesh's own correction can be 0.2 eV (about 10%), so the path that the coarse one chose may not be quite the lowest. The cell's size wasn't tested. Relaxation volumes come from the coarse mesh, and were up to 12% off for five interstitials, and probably about 20% for copper's vacancy, though one doubtful test gave 50%. A hop that seemed to lie well under the highest had only one single point, which can miss its top.", "doubts": ["Some of these results are doubtful; see the notes after them."], "host": {"name": "IrAl", "structure": "CsCl type", "space_group": "Pm-3m (221)", "r²SCAN lattice constants, Å": [2.994, 2.994, 2.994], "r²SCAN bulk modulus, under a uniform stretch with no relaxation, GPa": 253, "supercell": "108 sites, about 13 Å or more from their images", "formation energy, eV per atom": {"r²SCAN": -1.07, "r²SCAN+rVV10": -1.06, "PBEsol": -0.94, "RPBE": -0.94}, "r²SCAN mean Bader charges, e": {"Ir": -2.25, "Al": 2.25}}, "traps": "In r²SCAN, the Al vacancy binds this guest by 7.08 eV. In r²SCAN, the Ir vacancy binds this guest by 6.35 eV. With vacancies in equilibrium, r²SCAN has at most about 10^-42 of the guests as interstitials at 400 °C. So a measured diffusivity would be that much lower, unless the guest moves faster with vacancies, which wasn't calculated. Such traps lower the effective diffusivity, but not the steady permeation by interstitials.", "values": {"migration barrier in all three dimensions, eV": {"static": {"r²SCAN": 1.25, "r²SCAN+rVV10": 1.26, "PBEsol": 1.19, "RPBE": 1.12}, "with zero-point energies": {"r²SCAN": 1.25, "r²SCAN+rVV10": 1.25, "PBEsol": 1.18, "RPBE": 1.11}}, "agreement": "r²SCAN, r²SCAN+rVV10, PBEsol and RPBE put the lowest static barrier from 1.12 to 1.26 eV, a spread of 11% of r²SCAN's value.", "diffusivity": {"log₁₀ D, with D in m²/s": {"100 °C": {"r²SCAN": -23.8, "r²SCAN+rVV10": -23.9, "PBEsol": -22.9, "RPBE": -22.0}, "400 °C": {"r²SCAN": -16.3, "r²SCAN+rVV10": -16.3, "PBEsol": -15.7, "RPBE": -15.3}, "800 °C": {"r²SCAN": -12.8, "r²SCAN+rVV10": -12.8, "PBEsol": -12.4, "RPBE": -12.1}}, "activation energy at 400 °C, eV": {"r²SCAN": 1.25, "r²SCAN+rVV10": 1.26, "PBEsol": 1.19, "RPBE": 1.12}, "log₁₀ D₀ at 400 °C, with D₀ in m²/s": {"r²SCAN": -6.9, "r²SCAN+rVV10": -6.9, "PBEsol": -6.9, "RPBE": -6.9}}, "log₁₀ of the permeability, in atoms m⁻¹ s⁻¹": {"under I₂": {"100 °C": {"r²SCAN": -194.1, "r²SCAN+rVV10": -192.6, "PBEsol": -175.7, "RPBE": -173.5}, "400 °C": {"r²SCAN": -99.8, "r²SCAN+rVV10": -99.0, "PBEsol": -89.7, "RPBE": -88.4}, "800 °C": {"r²SCAN": -56.1, "r²SCAN+rVV10": -55.5, "PBEsol": -49.7, "RPBE": -48.9}}, "under HI and H₂": {"100 °C": {"r²SCAN": -195.8, "r²SCAN+rVV10": -194.1, "PBEsol": -177.5, "RPBE": -174.7}, "400 °C": {"r²SCAN": -101.0, "r²SCAN+rVV10": -100.1, "PBEsol": -90.9, "RPBE": -89.3}, "800 °C": {"r²SCAN": -56.9, "r²SCAN+rVV10": -56.4, "PBEsol": -50.6, "RPBE": -49.6}}}}, "the lowest form, in r²SCAN": {"form": "The guest lies 1.52 Å from the nearest site, which is one of Al. Sites with no atom of their own within 0.7 Å: Al (1.5 Å from the guest), Al (1.5 Å from the guest). An atom of Al (2.3 Å from the guest) lies off the sites, or shares one. An atom of Al (2.3 Å from the guest) lies off the sites, or shares one.", "guest's nearest atoms' distances, Å": {"Al": [2.29, 2.29], "Ir": [2.45, 2.45, 2.61, 2.61]}, "guest's Bader charge, e": -0.36, "guest's Bader volume, Å³": 18.5, "quanta of the guest's vibrations, meV": [23, 24, 36], "relaxation volume, Å³": 43.2, "strain energy of the fixed cell, eV": 1.02, "atoms around the guest (x y z from it, Å)": "Al -0.33 0.00 2.27; Al -0.33 0.00 -2.27; Ir 1.57 -1.88 0.00; Ir 1.57 1.88 0.00; Ir -2.05 1.62 0.00; Ir -2.05 -1.62 0.00; Al 2.76 0.00 -1.42; Al 2.76 0.00 1.42; Al -0.26 -2.99 -1.44; Al -0.26 -2.99 1.44; Al -0.26 2.99 -1.44; Al -0.26 2.99 1.44"}, "the highest saddle for travel in all three dimensions, in r²SCAN": {"on a hop in which": "the guest moves 1.76 Å", "form": "The guest lies 0.98 Å from the nearest site, which is one of Al. Site with no atom of its own within 0.7 Å: Al (1.0 Å from the guest). An atom of Al (2.3 Å from the guest) lies off the sites, or shares one.", "guest's nearest atoms' distances, Å": {"Al": [2.28, 2.61, 2.63], "Ir": [2.36, 2.39, 2.8, 2.88, 2.9]}, "guest's Bader charge, e": -0.47, "guest's Bader volume, Å³": 18.9, "quanta of the guest's vibrations across the path, meV": [30, 35], "relaxation volume, Å³": 43.8, "strain energy of the fixed cell, eV": 1.05, "atoms around the guest (x y z from it, Å)": "Al -0.16 -1.87 1.29; Ir 1.88 1.14 -0.86; Ir -2.04 0.85 -0.91; Al -0.08 2.52 0.68; Al -0.15 -0.80 -2.50; Ir 1.48 0.85 2.22; Ir -1.69 0.81 2.19; Ir 1.34 -2.44 -0.82; Ir -1.68 -2.36 -0.85; Al 2.98 -0.71 0.63; Al -0.10 2.27 -2.28; Al -3.23 -0.74 0.67"}, "path": {"about": "These hops can be repeated without end, with any steps between forms that differ by under 0.35 Å, which are taken to have no barrier and aren't listed. Energies here are r²SCAN's with the quicker settings, which can be 0.1 eV or more off, over form A, which is the lowest. A form with no energy wasn't fully relaxed in DFT, and its shape may be a learned potential's.", "forms": {"A": {"energy, eV": 0.0, "form": "The guest lies 1.52 Å from the nearest site, which is one of Al. Sites with no atom of their own within 0.7 Å: Al (1.5 Å from the guest), Al (1.5 Å from the guest). An atom of Al (2.3 Å from the guest) lies off the sites, or shares one. An atom of Al (2.3 Å from the guest) lies off the sites, or shares one.", "guest's nearest atoms' distances, Å": {"Al": [2.29, 2.29], "Ir": [2.45, 2.45, 2.61, 2.61]}}}, "hops": [{"from": "A", "to": "A", "top, eV": null, "note": "No saddle was shown to join these forms. The path is a learned potential's or a straight one, which DFT checked only by single points."}, {"from": "A", "to": "A", "in which": "the guest moves 1.76 Å", "top, eV": 1.2}]}, "notes_on_the_results": {"doubts": ["In r²SCAN, vacancies of all its elements, in the crystal's own proportions, cost only -0.02 eV each. So the real crystal is probably full of them, and the ideal one may describe it poorly.", "The fixed cell holds 1.02 eV of strain with the lowest interstitial, and in a larger one its energy would probably be lower by half of that or more.", "The fixed cell holds 1.05 eV of strain with the highest saddle, and in a larger one its energy would probably be lower by half of that or more."]}, "run_times": ["a perfect crystal, relaxed in r²SCAN in VASP, 4 runs (1 to 2 atoms): 28 to 86 s each on 32 vCPUs (AMD EPYC, Intel Xeon).", "a perfect crystal, relaxed in PBEsol in VASP, 3 runs (1 to 2 atoms): 27 to 42 s each on 32 vCPUs (AMD EPYC).", "a perfect crystal, relaxed in RPBE in VASP, 3 runs (1 to 2 atoms): 27 to 52 s each on 32 vCPUs (AMD EPYC).", "a perfect crystal, relaxed in r²SCAN+rVV10 in VASP, 3 runs (1 to 2 atoms): 52 to 92 s each on 32 vCPUs (AMD EPYC, Intel Xeon).", "a reference gas, relaxed in r²SCAN in VASP, with its vibrations, 3 runs (2 atoms): 191 to 381 s each on 16 vCPUs (AMD EPYC, Intel Xeon).", "a reference gas, relaxed in PBEsol in VASP, with its vibrations, 3 runs (2 atoms): 65 to 195 s each on 16 vCPUs (AMD EPYC).", "a reference gas, relaxed in RPBE in VASP, with its vibrations, 3 runs (2 atoms): 65 to 102 s each on 16 vCPUs (AMD EPYC).", "a reference gas, relaxed in r²SCAN+rVV10 in VASP, with its vibrations, 3 runs (2 atoms): 435 to 550 s each on 16 vCPUs (AMD EPYC, Intel Xeon).", "single points in r²SCAN and r²SCAN+rVV10 in VASP, with Bader charges by critic2, and r²SCAN's levels on the fine mesh, 5 runs (108 to 109 atoms): 1,944 to 7,514 s each on 32 vCPUs (AMD EPYC, Intel Xeon).", "a PBEsol single point in VASP, on the coarse mesh, 5 runs (108 to 109 atoms): 471 to 698 s each on 16 vCPUs (AMD EPYC, Intel Xeon).", "a RPBE single point in VASP, on the coarse mesh, 5 runs (108 to 109 atoms): 495 to 675 s each on 16 vCPUs (AMD EPYC, Intel Xeon).", "a search for forms and paths with the learned potential PET-OMat-S 1.0, which only proposes structures (109 atoms): 494 s on 8 vCPUs (Intel Xeon).", "a search for forms and paths with the learned potential PET-MAD-S 1.6, which only proposes structures (109 atoms): 673 s on 8 vCPUs (AMD EPYC).", "the choice of the next runs, with any further paths from the learned potential PET-OMat-S 1.0, 6 runs: 2 to 38 s each on 4 vCPUs (AMD EPYC, Intel Xeon).", "a r²SCAN single point in VASP, to screen a proposed structure, 29 runs (109 atoms): 354 to 1,225 s each on 16 vCPUs (AMD EPYC, Intel Xeon).", "a r²SCAN relaxation in VASP, with the guest's force constants (109 atoms): 1,380 s on 32 vCPUs (AMD EPYC).", "a r²SCAN search for a saddle in VASP, with the guest's force constants and a descent to its ends, 3 runs (109 atoms): 2,405 to 7,561 s each on 32 vCPUs (AMD EPYC, Intel Xeon).", "PBEsol single points in VASP, with and without spin, 2 runs (109 atoms): 1,358 to 1,405 s each on 16 vCPUs (AMD EPYC, Intel Xeon)."]}